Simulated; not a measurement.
{"material": "amorphous Al₄₇Si₄₆La₇ oxide", "family": "silicate, aluminate and oxynitride glasses", "design": {"Al": 47, "Mg": 0, "Sr": 0, "La": 7, "Y": 0, "Sc": 0, "Ta": 0, "Ti": 0, "nitrogen": 0}, "nominal_atomic_percent": {"Al": 17.22, "Si": 16.85, "La": 2.56, "O": 63.37}, "method": "One small cell of this glass, which a learned potential quenched from the melt. r²SCAN in the DFT code relaxed the atoms without spin, in a cell whose volume the potential had set, and HSE06 was run on the result. A gap lies between a cell's highest filled and lowest empty levels at Γ, so tail and defect states count. The formation energy is from the elements' crystals and O₂ and N₂ molecules, with no correction. The quench is many orders of magnitude faster than any real melt's, and the glass has no hydrogen or pores, so a deposited film may be denser or lighter. This composition may crystallise or unmix when it is really melted.", "check_against_measurements": "None of these values has been checked against measurements.", "atoms_in_the_cell": {"Al": 14, "La": 2, "O": 50, "Si": 13}, "shows_crystalline_order": false, "formation_energy_ev_per_atom": -3.061, "r2scan_gap_ev": 4.636, "hse06_gap_ev": 5.958, "relaxation": {"converged": true, "steps": 11, "energy_change_ev": -0.12, "largest_force_left_ev_per_angstrom": 0.04}, "structure_from_the_learned_potential": {"cubic_cell_side_angstrom": 10.265, "positions_angstrom": {"Al": [[2.123, 7.135, 1.458], [1.597, 9.416, 9.693], [8.484, 2.152, 9.396], [8.122, 4.001, 7.426], [3.686, 9.228, 5.302], [0.823, 8.064, 4.355], [0.998, 1.408, 7.664], [6.243, 0.027, 10.207], [4.772, 6.623, 3.257], [9.493, 7.604, 0.737], [9.05, 9.728, 8.772], [5.696, 1.913, 7.795], [4.434, 5.049, 0.754], [1.372, 0.398, 4.748]], "La": [[0.613, 4.487, 9.872], [3.558, 6.838, 8.353]], "O": [[5.362, 6.188, 10.056], [7.403, 9.506, 3.696], [1.774, 7.809, 2.963], [10.055, 9.601, 4.34], [2.529, 7.936, 10.138], [5.416, 2.129, 6.123], [7.885, 0.401, 9.766], [1.975, 9.055, 5.261], [4.923, 8.289, 4.248], [5.155, 1.984, 3.466], [1.873, 2.909, 8.161], [3.959, 4.55, 7.194], [9.312, 3.668, 8.666], [6.14, 6.818, 2.226], [0.562, 6.425, 0.888], [0.661, 4.277, 5.6], [5.679, 0.16, 8.411], [9.065, 0.77, 2.359], [3.312, 2.327, 1.605], [7.875, 5.731, 7.341], [3.472, 0.704, 5.106], [0.615, 1.672, 5.811], [3.211, 4.629, 9.691], [0.187, 6.87, 5.437], [3.556, 6.102, 1.94], [5.938, 8.664, 0.304], [1.738, 10.177, 8.135], [4.862, 5.524, 4.624], [5.64, 1.2, 0.995], [1.977, 0.246, 0.677], [1.66, 1.009, 3.198], [4.402, 2.449, 8.776], [4.033, 8.789, 6.985], [7.28, 7.471, 5.454], [9.704, 2.951, 3.583], [8.666, 2.838, 0.825], [8.597, 3.199, 5.964], [3.386, 3.335, 4.946], [7.128, 2.734, 8.301], [10.141, 8.84, 9.854], [9.254, 8.365, 2.256], [9.675, 1.11, 8.373], [2.608, 5.956, 5.639], [6.139, 7.726, 7.779], [0.765, 2.509, 1.362], [8.535, 8.505, 7.622], [5.336, 3.819, 1.509], [1.273, 5.842, 7.809], [7.97, 6.926, 0.237], [6.144, 9.734, 5.951]], "Si": [[1.045, 5.746, 6.194], [5.559, 9.191, 7.368], [7.618, 7.283, 7.075], [1.992, 1.433, 1.715], [3.349, 3.548, 8.412], [9.981, 3.03, 5.205], [3.759, 4.8, 5.524], [6.511, 8.689, 4.732], [4.928, 2.314, 1.875], [4.41, 2.036, 4.894], [6.415, 7.163, 0.654], [9.531, 2.292, 2.081], [8.932, 9.643, 3.136]]}}, "structure_relaxed_by_dft": {"cubic_cell_side_angstrom": 10.265, "positions_angstrom": {"Al": [[2.123, 7.125, 1.471], [1.604, 9.44, 9.763], [8.472, 2.168, 9.44], [8.108, 4.045, 7.481], [3.657, 9.252, 5.232], [0.809, 8.032, 4.349], [1.008, 1.4, 7.716], [6.205, 0.031, 10.187], [4.793, 6.595, 3.229], [9.494, 7.575, 0.726], [9.054, 9.743, 8.822], [5.712, 1.951, 7.771], [4.436, 5.059, 0.703], [1.113, 0.355, 4.754]], "La": [[0.619, 4.409, 9.975], [3.502, 6.878, 8.328]], "O": [[5.344, 6.21, 10.0], [7.338, 9.465, 3.588], [1.814, 7.821, 2.985], [9.953, 9.537, 4.351], [2.534, 7.938, 10.156], [5.547, 2.256, 6.1], [7.855, 0.408, 9.78], [1.924, 9.122, 5.259], [4.931, 8.26, 4.236], [5.314, 2.086, 3.437], [1.853, 2.92, 8.173], [3.925, 4.583, 7.162], [9.307, 3.715, 8.717], [6.139, 6.802, 2.173], [0.571, 6.404, 0.882], [0.614, 4.242, 5.642], [5.669, 0.189, 8.362], [9.103, 0.672, 2.288], [3.321, 2.342, 1.721], [7.882, 5.777, 7.364], [3.723, 0.688, 5.045], [0.539, 1.641, 5.873], [3.194, 4.638, 9.666], [0.174, 6.846, 5.43], [3.556, 6.083, 1.913], [5.899, 8.673, 0.293], [1.754, 10.184, 8.197], [4.879, 5.514, 4.606], [5.592, 1.208, 0.96], [2.018, 0.241, 0.768], [1.659, 0.973, 3.293], [4.378, 2.468, 8.712], [4.033, 8.799, 6.919], [7.34, 7.508, 5.442], [9.643, 2.829, 3.644], [8.692, 2.824, 0.876], [8.542, 3.201, 6.022], [3.455, 3.298, 4.923], [7.122, 2.769, 8.361], [10.146, 8.873, 9.917], [9.266, 8.255, 2.294], [9.703, 1.137, 8.474], [2.564, 5.895, 5.505], [6.149, 7.782, 7.752], [0.777, 2.472, 1.445], [8.57, 8.533, 7.64], [5.356, 3.831, 1.415], [1.302, 5.862, 7.769], [7.954, 6.974, 0.181], [6.198, 9.755, 5.916]], "Si": [[1.046, 5.721, 6.167], [5.552, 9.227, 7.305], [7.639, 7.329, 7.076], [2.014, 1.418, 1.817], [3.329, 3.576, 8.372], [9.911, 3.013, 5.255], [3.755, 4.78, 5.478], [6.512, 8.688, 4.713], [4.951, 2.346, 1.866], [4.552, 2.055, 4.862], [6.402, 7.175, 0.607], [9.533, 2.221, 2.116], [8.885, 9.562, 3.092]]}}, "run_times": ["a learned potential's quench at 7 K/ps in LAMMPS, 4 melts to a run, 4 runs (399 to 401 atoms): 4,116 to 4,757 s each on 4 vCPUs (AMD EPYC).", "a learned potential's quench of 6 small cells in LAMMPS (82 atoms): 226 s on 4 vCPUs (AMD EPYC).", "r²SCAN relaxation, 6 runs (79 to 82 atoms): 27 to 59 s each on 16 vCPUs (AMD EPYC).", "r²SCAN single point, 6 runs (79 to 82 atoms): 5 to 7 s each on 16 vCPUs (AMD EPYC).", "HSE06 single point, 6 runs (79 to 82 atoms): 12 to 22 s each on 16 vCPUs (AMD EPYC)."]}